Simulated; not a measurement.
{"formula": "MgRu2Al10", "space_group": "Cmcm", "property": "orbital make-up of the electronic states", "method": {"name": "r²SCAN, with Löwdin's projections of the states", "program": "our DFT code", "known_error": "In our tests on 61 crystals, our DFT code and VASP agreed within 0.05 eV on a centre and 1 point on a share nine times in ten, but another choice of orbitals often changes a share by 10 to 60% of itself, and typically moves a centre by 0.1 eV, or by 0.3 for an early metal's d and 0.7 for a metal's p."}, "notes": ["Our DFT code projects the states on free atoms' orbitals, made orthogonal by Löwdin's method, and our own script averages over energy, so counts and shares are approximate.", "A shell's centre is the mean energy of the middle 80% of its filled states, over all its element's atoms, and its marks are the means around their 10% and 90% points. Its count includes its share of the bonds, so a formally empty shell has one too.", "Energies are from the Fermi level, and states are counted down to −12 eV, or −17 for Al 3p. A shell may have gaps between its marks, so its centre is a mean and needn't be a level. Weight in a distant band can pull a mark far out, and the centre too.", "Densities of states are of both spins, and are converged to about 5%, except beside narrow peaks and in dips. Those at the Fermi level are averaged over about 0.1 eV, so beside a steep edge they take in its tail.", "The rest of the states lies in shells that aren't named, such as most elements' outer s, or in no orbital, as between the atoms. Most metals' empty p shells aren't projected on, so their neighbours' counts and shares take in part of that weight."], "values": {"filled_shells": {"Ru 4d": {"electrons_per_atom": 7.7, "centre_eV": -2.81, "lower_mark_eV": -5.1, "upper_mark_eV": -1.0}, "Al 3p": {"electrons_per_atom": 2.2, "centre_eV": -4.01, "lower_mark_eV": -8.2, "upper_mark_eV": -0.8}}, "states_at_the_fermi_level_per_eV_per_atom": 0.25, "mean_states_per_eV_per_atom_in_ranges_from_the_fermi_level": {"−1.5 to 0 eV": 0.44, "−0.3 to 0 eV": 0.35, "0 to 0.3 eV": 0.25, "0 to 1.5 eV": 0.26}, "shares_at_the_fermi_level_percent": {"Al 3p": 58, "Ru 4d": 20, "the rest": 22}, "states_at_the_fermi_level_per_eV_per_atom_of_its_element": {"Ru 4d": 0.32, "Al 3p": 0.19}}, "structure": {"cell": {"a": 9.063, "b": 10.144, "c": 8.979}, "sites": [["Mg", "4c", 0, 0.1344, 0.25], ["Ru", "8d", 0.25, 0.25, 0], ["Al", "8e", 0.2295, 0, 0], ["Al", "8f", 0, 0.1465, 0.5974], ["Al", "8f", 0, 0.3737, 0.0398], ["Al", "8g", 0.1516, 0.6295, 0.25], ["Al", "8g", 0.2167, 0.3627, 0.25]], "relaxed_in": "r²SCAN", "starting_structure": "a guess, made by putting other elements into a known structure and scaling its cell"}, "ground_state": {"method": "r²SCAN", "program": "our DFT code", "energy_above_hull_meV_per_atom": 9, "magnetic_order": "none"}, "notes_on_the_results": {"notes": ["Within 1.5 eV of the Fermi level the density of states, per eV and atom and averaged over about 0.1 eV, is highest (0.63) at −1.15 eV. Within 1.5 eV of the Fermi level it is lowest (0.17) at +0.70 eV."]}, "run_times": {"this_property": ["Our DFT code, r²SCAN single point with density of states (26 atoms, 144 k-points, 800-point k-mesh for the density of states): 44 s on 16 vCPUs (AMD EPYC)."]}}